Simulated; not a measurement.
{"series": "Pairs of Ca on a site of Y with a defect on a site of Y in bixbyite Y2O3, at the charge 0", "what_changes": "the partner", "about": "These values are gathered from the members' own records, and the series may have further members that aren't given here. A pair of members is compared in the methods that have both. The methods disagree on it if two put it in opposite orders, each by more than any stated margin, and it's otherwise too close to tell if one is within that margin. Signs are counted likewise. A percentage is null where the mean size is within the margin. Agreement between methods doesn't show that they're right.", "quantities": [{"quantity": "the relaxation volume, in Å³", "methods_and_checks": ["Plane-wave PAW DFT, from supercells' stresses, with each method on its own lattice. Against measurements, and as a share of their mean size, HSE06 missed the volumes of 12 dopants in Si, Ge, GaAs and diamond by 20% on average, the pressure shifts of 16 levels in Si, Ge, GaAs and InP by 19%, and the traceless dipoles of 6 defects in Si and diamond by 26%, with every clear sign right. Most of those levels' shifts are largely the band's own. No other host was checked, and so no oxide or nitride."], "members": [{"member": "Ca on a site of Y", "HSE06": 8.0, "DD-r²SCAN": 7.1, "r²SCAN": 7.0}, {"member": "Ge on a site of Y", "HSE06": -7.1, "DD-r²SCAN": -8.0, "r²SCAN": -7.8}, {"member": "Hf on a site of Y", "HSE06": -5.7, "DD-r²SCAN": -6.1, "r²SCAN": -6.3, "HSEsol": -5.7}, {"member": "Si on a site of Y", "HSE06": -9.6, "DD-r²SCAN": -10.4, "r²SCAN": -10.4}, {"member": "Zr on a site of Y", "HSE06": -5.1, "DD-r²SCAN": -5.3, "r²SCAN": -5.3, "HSEsol": -5.1}], "agreement": {"margin": 0.7, "all methods": {"on_each_member's_sign": {"agree": 5, "disagree": 0}, "on_each_pair's_order": {"agree": 9, "disagree": 0, "too_close_to_tell": 1}}, "DD-r²SCAN against HSE06": {"on_each_member's_sign": {"agree": 5, "disagree": 0}, "on_each_pair's_order": {"agree": 9, "disagree": 0, "too_close_to_tell": 1}, "mean_difference": -0.64, "mean_absolute_difference_as_percent_of_the_mean_size": 9.0, "mean_absolute_difference_in_changes_between_members_as_percent_of_their_mean_size": 5.1}, "r²SCAN against HSE06": {"on_each_member's_sign": {"agree": 5, "disagree": 0}, "on_each_pair's_order": {"agree": 9, "disagree": 0, "too_close_to_tell": 1}, "mean_difference": -0.66, "mean_absolute_difference_as_percent_of_the_mean_size": 9.3, "mean_absolute_difference_in_changes_between_members_as_percent_of_their_mean_size": 4.8}, "HSEsol against HSE06": {"on_each_member's_sign": {"agree": 2, "disagree": 0}, "on_each_pair's_order": {"agree": 0, "disagree": 0, "too_close_to_tell": 1}, "mean_difference": 0.0, "mean_absolute_difference_as_percent_of_the_mean_size": 0.0, "mean_absolute_difference_in_changes_between_members_as_percent_of_their_mean_size": null}}}]}